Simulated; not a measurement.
{"series": "Adsorption of compounds of Al on hydroxylated α-Al₂O₃(0001), with 5.1 terminal OH and 5.1 bridging OH per nm²", "what_changes": "the ligands", "about": "These values are gathered from the members' own records, and the series may have further members that aren't given here. A pair of members is compared in the methods that have both. The methods disagree on it if two put it in opposite orders, each by more than any stated margin, and it's otherwise too close to tell if one is within that margin. Signs are counted likewise. A percentage is null where the mean size is within the margin. Agreement between methods doesn't show that they're right.", "quantities": [{"quantity": "adsorption energy, in eV", "methods_and_checks": ["Plane-wave PAW DFT, with one adsorbate in a periodic slab's cell. A learned potential proposed the poses, r²SCAN+rVV10 relaxed the best, and the other functionals took its lowest structure, which they relaxed again on metals and left as it was elsewhere, so another form may be lower in them. Each value is for the lowest structure found in which the adsorbate stays whole, counted from the clean slab and the free adsorbate, and is negative for binding. A member that reacted in every start, or in effect in its lowest structure, is missing. Reactions weren't searched for and no barrier was calculated, so a member with no remark on a lower product may be only metastable too. Members can also differ in their cell, as each one's coverage shows, and unlike surfaces in their slab's thickness and in how fully they're ended."], "members": [{"member": "AlCl3", "note": "0.7 per nm²; Al bonded to the surface's O at 1.86 Å, with 1 Al–O and 2 O–H bonds of the slab opened, reaching below the outermost atoms; counted from the monomer, though its vapour can be largely dimers; its class is unchecked against measurements", "r²SCAN+rVV10": -2.65, "rev-vdW-DF2": -2.37, "RPBE-D3": -2.02, "HSE06-D3": -2.78, "ωB97M-V": -2.63}, {"member": "AlMe2Cl", "note": "0.7 per nm²; Al bonded to the surface's O at 1.88 Å, hydrogen-bonded; counted from the monomer, though its vapour can be largely dimers; its class is unchecked against measurements", "r²SCAN+rVV10": -1.89, "rev-vdW-DF2": -1.64, "RPBE-D3": -1.57, "HSE06-D3": -1.94, "ωB97M-V": -1.85}, {"member": "AlMe3", "note": "0.7 per nm²; Al bonded to the surface's O at 1.91 Å, with 1 O–H bond of the slab opened; counted from the monomer, though its vapour can be largely dimers; its class is unchecked against measurements", "r²SCAN+rVV10": -1.6, "rev-vdW-DF2": -1.37, "RPBE-D3": -1.34, "HSE06-D3": -1.57, "ωB97M-V": -1.57}], "agreement": {"margin": 0.05, "all methods": {"on_each_member's_sign": {"agree": 3, "disagree": 0}, "on_each_pair's_order": {"agree": 3, "disagree": 0}}, "rev-vdW-DF2 against r²SCAN+rVV10": {"on_each_member's_sign": {"agree": 3, "disagree": 0}, "on_each_pair's_order": {"agree": 3, "disagree": 0}, "mean_difference": 0.253, "mean_absolute_difference_as_percent_of_the_mean_size": 12.4, "mean_absolute_difference_in_changes_between_members_as_percent_of_their_mean_size": 4.8}, "RPBE-D3 against r²SCAN+rVV10": {"on_each_member's_sign": {"agree": 3, "disagree": 0}, "on_each_pair's_order": {"agree": 3, "disagree": 0}, "mean_difference": 0.403, "mean_absolute_difference_as_percent_of_the_mean_size": 19.7, "mean_absolute_difference_in_changes_between_members_as_percent_of_their_mean_size": 35.2}, "HSE06-D3 against r²SCAN+rVV10": {"on_each_member's_sign": {"agree": 3, "disagree": 0}, "on_each_pair's_order": {"agree": 3, "disagree": 0}, "mean_difference": -0.05, "mean_absolute_difference_as_percent_of_the_mean_size": 3.4, "mean_absolute_difference_in_changes_between_members_as_percent_of_their_mean_size": 15.2}, "ωB97M-V against r²SCAN+rVV10": {"on_each_member's_sign": {"agree": 3, "disagree": 0}, "on_each_pair's_order": {"agree": 3, "disagree": 0}, "mean_difference": 0.03, "mean_absolute_difference_as_percent_of_the_mean_size": 1.5, "mean_absolute_difference_in_changes_between_members_as_percent_of_their_mean_size": 1.9}}}]}